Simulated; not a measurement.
{"film": "amorphous InGaZnO₄ (cooled at 270 K/ps)", "defect": "an added N₂ molecule", "series": "N₂ molecules in amorphous InGaZnO₄ (cooled at 270 K/ps), from site to site", "method": "Plane-wave PAW DFT in our DFT code, at the one k-point (¼, ¼, ¼) and at the film's own fixed lattice. r²SCAN found the structures, with the middle of a smooth cutoff at 330 eV in the searches and then at 540 eV. HSE06, DD-PBE0 and HISS are single points at those structures, at 510 eV. DD-PBE0 has 1/ε∞ = 0.279 of exact exchange, by the film's calculated ε∞, and HISS is a double range-separated hybrid. An even number of electrons was relaxed without spin, and then tested for a lower magnetic state in r²SCAN, but not in the hybrids. \"HSE06, relaxed\" is no single point, but has each structure converged again in HSE06. At each charge DFT relaxed starting structures about the site. Where a first round of those gave a form of the wanted sort, with an even number of electrons, a learned potential proposed more. The lowest form of that sort was taken, which needn't be the lowest in the cell. Where hops were searched, it then settled, step by step, into any lower minimum that it reaches with its charge kept, either over less than 0.2 eV or, if that minimum is no hop away, by a way no higher than its lowest hop. The film wasn't annealed about it. Only whole, neutral N₂ was searched. The first starts lay within about 3.5 Å of the chosen O, and were followed wherever they relaxed to. No dispersion correction was added, which would lower a molecule's energy in the film. Its turning and rattling are treated as harmonic vibrations, which is crude in a wide void. A hop moves the defect by over 1.5 Å, or changes which anions are bonded to each other. It keeps its charge all the way, and in r²SCAN has a barrier back of at least 0.15 eV. Ways on which the charge leaves for a band weren't aimed at, and don't count. A hop may only cross the void that it's in, and leaving that can take several times as much, so the lowest doesn't show how mobile it is. It starts beside its cell's widest void, so the barriers to leaving that are probably higher than those between narrower places. A hop's barrier is r²SCAN's highest saddle over the start, with no zero-point energy or correction for images. Where it has several, those within 0.1 eV of that one were tested too, and some lower ones, as where its prefactor is large. Its rate adds the waiting time over any of them that lengthens the wait by a quarter or more in some method. An untested one may still be the slowest. A rate is along that one way, and counts no time in any minimum but the start. A hop's end may fall further. A single hop may be undone, so these aren't the activation energies of diffusion. Climbing-image nudged elastic bands (NEBs) ran towards the likeliest neighbouring minima. A saddle was sought at each hump, and any that converged was relaxed down both sides, until saddles, or NEBs with no hump, joined the two ends, or a few rounds had run. The lowest hops found are given, with each sort of end in turn. Rates are from harmonic transition-state theory with quantum modes and no thermal expansion, times Skodje and Truhlar's tunnelling factor for a parabolic barrier. A prefactor is one saddle's rate divided by exp(−barrier/kT), so it includes the zero-point energy, which the barrier leaves out. Every method's rate has r²SCAN's prefactor, in which any other mode within 15 cm⁻¹ of zero counts as 15. The modes are the whole cell's, at the lower cutoff. Structures and charges are r²SCAN's. A way that was still unjoined after a few rounds of NEBs was dropped, unless those put it under every joined hop, in which case more were run. In, Ga and Zn count as bonded to O, F or N within 2.65, 2.35 and 2.5 Å, and to Cl within 0.35 more. Two anions are bonded within 2.1 Å, or 2.3 with Cl. A metal's count of O leaves out an added O₂. Its bond to O is broken or made if it passes that length by 0.15 Å on both sides.", "film's_making": "The film is modelled by 8 cubic, periodic and stoichiometric cells of 168 atoms, with no surface and no hydrogen of their own. A learned potential cooled each from a melt, at 270 K/ps from 1,900 to 700 K, at no pressure. r²SCAN relaxed the cells to zero pressure, though a cube keeps a shear stress of about 1 GPa, and aged them: it put a vacancy (neutral, and +2) or a proton at each O, or a hydride beside each metal atom, relaxed, undid that and relaxed again, and kept any form that was over 0.04 eV lower with no O–O or metal–metal bond. A wider search can still find lower ones. A sputtered or ALD film isn't made so, and its structure may differ.", "known_errors": "At 14 sites of seven such defects in two compositions, r²SCAN's search was repeated with about twice the starts and paths. Two, of F and Cl in an O's place, found lower starts and hadn't ended. Of the others' 14 lowest barriers, eight stayed within 0.05 eV, and six fell, by 3 to 23%, so a lower hop is often missed. Converged again in cells four times as large, in r²SCAN at the lower cutoff, 13 barriers moved by 0.06 eV (root mean square; 4% of their mean), and one of them by about 20%. Another, which moves 26 atoms, didn't converge there. At the same structures, 94 r²SCAN barriers, none of them O₂'s, differed in VASP by 0.05 eV (root mean square; 4% of their mean), and the oxide ion's by 9%. Against the RPA at the same structures, 131 barriers of F, Cl, N₂ and the oxide ion differed by 8% in r²SCAN, 4% in HSE06, 5% in DD-PBE0 and 14% in HISS (root mean squares, over their mean of 1.3 eV). These defects' prefactors weren't tested, and nor was the harmonic approximation.", "lab_check": "We know of no measured barrier or rate that is surely this defect's, so these values are unchecked.", "cell": {"atoms": "In24 Ga24 Zn24 O96", "side_Å": 13.05, "film's_density_g/cm³": 5.75}, "site": "cell 2, site 110, an O that was chosen beside its cell's widest void", "charges": [{"charge": "0", "start": {"it_is": "an N₂ molecule", "bonds": ["N–N at 1.093 Å"], "its_anions": [{"atom": "N", "its_metals_(and_how_many_O_each_has)": "In at 2.53 Å (5 O)", "Bader_charge_e": -0.07}, {"atom": "N", "its_metals_(and_how_many_O_each_has)": "none", "Bader_charge_e": 0.01}]}, "search": "12 relaxations at neighbouring places, 13 NEBs and 9 saddles, some of which may be the same", "hops": [{"hop": "N₂ moves to another place", "its_move_Å": 4.0, "saddles_on_the_way": 3, "film's_change": {"furthest_move": "N by 4.25 Å", "move_over_0.5_Å": "2 N, 3 O and 1 Zn", "bonds_broken": "1 In–O, 1 Ga–O and 2 Zn–O", "bonds_made": "1 In–O, 3 Ga–O and 2 Zn–O"}, "saddle": {"its_unstable_mode_moves_most": "N", "bonds": ["N–N at 1.096 Å"], "its_anions": [{"atom": "N", "its_metals_(and_how_many_O_each_has)": "none", "Bader_charge_e": -0.02}, {"atom": "N", "its_metals_(and_how_many_O_each_has)": "none", "Bader_charge_e": -0.03}], "atoms_within_3.5_Å_of_the_moving_N_xyz": "N 0.00 0.00 0.00; N -0.08 0.04 1.09; O -2.15 -1.17 0.51; Zn -1.60 1.94 -0.34; O 1.58 1.96 0.53; O 0.45 -2.73 -0.13; O -0.35 2.58 -1.61; Ga -1.26 -2.73 0.65; O 2.51 -0.88 1.56; Zn 1.77 0.37 -2.50; Ga 2.98 0.68 0.59; O 3.10 0.12 -1.16; Ga 2.02 -2.50 0.82; O -1.16 2.93 1.36; Ga 1.43 3.00 -1.08", "imaginary_wavenumber_cm⁻¹": 105}, "end": {"it_is": "an N₂ molecule", "bonds": ["N–N at 1.095 Å"], "its_anions": [{"atom": "N", "its_metals_(and_how_many_O_each_has)": "Zn at 2.08 Å (3 O)", "Bader_charge_e": -0.05}, {"atom": "N", "its_metals_(and_how_many_O_each_has)": "Zn at 2.38 Å (3 O)", "Bader_charge_e": -0.03}]}, "end_over_the_start_eV": {"r²SCAN": 1.25, "HSE06": 1.38, "DD-PBE0": 1.4, "HISS": 1.57, "HSE06, relaxed": 1.39}, "barrier_eV": {"r²SCAN": 1.95, "HSE06": 2.03, "DD-PBE0": 2.04, "HISS": 2.22, "HSE06, relaxed": 2.03}, "barrier's_range_across_methods": {"eV": 0.26, "percent_of_their_mean": 13}, "zero-point_change_eV": -0.03, "rates": {"100 °C": {"prefactor_THz": 29.0, "log10_of_the_rate_per_second": {"r²SCAN": -12.9, "HSE06": -13.9, "DD-PBE0": -14.1, "HISS": -16.5, "HSE06, relaxed": -13.9}, "range_in_decades": 3.6}, "250 °C": {"prefactor_THz": 25.0, "log10_of_the_rate_per_second": {"r²SCAN": -5.4, "HSE06": -6.1, "DD-PBE0": -6.2, "HISS": -8.0, "HSE06, relaxed": -6.1}, "range_in_decades": 2.5}, "400 °C": {"prefactor_THz": 24.0, "log10_of_the_rate_per_second": {"r²SCAN": -1.3, "HSE06": -1.8, "DD-PBE0": -1.9, "HISS": -3.2, "HSE06, relaxed": -1.8}, "range_in_decades": 2.0}}}], "barriers_of_the_other_hops_that_were_found,_in_r²SCAN_at_the_lower_cutoff_eV": [2.7, 3.15, 3.9]}], "note_on_the_runs": "A run of rough relaxations has up to four, with the time of all and the steps of the longest.", "run_times": ["rough r²SCAN relaxations of a search, in our DFT code, 3 runs (170 atoms): 1,157 to 2,217 s each on 4 vCPUs (Intel Xeon).", "rough r²SCAN bands, with their saddles and descents, in our DFT code, 13 runs (170 atoms): 512 to 7,768 s each on 4 vCPUs (AMD EPYC, Intel Xeon).", "r²SCAN saddle search and single point, in our DFT code (170 atoms): 361 s on 8 vCPUs (AMD EPYC).", "single points in HSE06, DD-PBE0, HISS, with the search for lower states, in our DFT code, 2 runs (170 atoms): 43 to 91 s each on one H100.", "HSE06 saddle search and single point, in our DFT code (170 atoms): 36 s on one H100.", "r²SCAN relaxation and single point, in our DFT code (170 atoms): 573 s on 8 vCPUs (Intel Xeon).", "HSE06 relaxation and single point, in our DFT code (170 atoms): 25 s on one H100.", "the whole cell's rough r²SCAN force constants, by finite differences, in our DFT code, 2 runs (170 atoms): 226 to 234 s each on one H100."]}